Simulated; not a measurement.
{"formula": "Sr2ZnO3", "space_group": "Pnma", "property": "effective masses", "method": {"name": "r²SCAN without spin–orbit coupling or phonons, as the bare bands' conductivity masses, averaged over each edge's carriers at 300 K", "program": "The DFT code and BoltzTraP2 26.3.1"}, "notes": ["A carrier's mass is the harmonic mean over directions.", "The distance to the next band is the least at one k-point, among the states within 0.1 eV of the edge.", "The remaining notes are on the crystal's structure and ground state.", "The gap in r²SCAN is typically 20 to 30% too narrow, by our tests."], "caution": "Some of these results are doubtful; see the notes after them.", "values": {"electron_mass_mₑ": 0.35, "electron_masses_by_direction_mₑ": {"along b": 0.32, "along a": 0.37, "along c": 0.38}, "electron_density_of_states_mass_mₑ": 0.35, "effective_density_of_conduction_states_at_300_K_per_cm3": 5.1e+18, "conduction_bottom_at": "Γ", "distance_to_the_next_conduction_band_eV": 0.78, "hole_mass_mₑ": 3.2, "hole_masses_by_direction_mₑ": {"along c": 2.6, "along a": 2.9, "along b": 4.7}, "hole_density_of_states_mass_mₑ": 4.6, "effective_density_of_valence_states_at_300_K_per_cm3": 2.5e+20, "valence_top_at": "Γ", "distance_to_the_next_valence_band_eV": 0.0}, "structure": {"cell": {"a": 7.223, "b": 3.485, "c": 13.917}, "sites": [["Sr", "4c", 0.0911, 0.25, 0.2175], ["Sr", "4c", 0.2197, 0.25, 0.9514], ["Zn", "4c", 0.1122, 0.25, 0.6248], ["O", "4c", 0.0195, 0.25, 0.4], ["O", "4c", 0.1656, 0.25, 0.7667], ["O", "4c", 0.3631, 0.25, 0.571]], "relaxed_in": "r²SCAN", "starting_structure": "a guess, made by putting other elements into another crystal's structure, and relaxing or resizing it with learned potentials"}, "ground_state": {"method": "r²SCAN", "program": "dft", "energy_above_hull_meV_per_atom": 6, "magnetic_order": "none"}, "notes_on_the_results": {"on_the_method": {"known_error": "We have no test on bands as narrow as its holes', whose masses depend strongly on the functional, and whose real carriers often hop as small polarons, while in our tests the electrons' masses of 12 semiconductors were 8% off HSE06's."}}, "run_times": {"this_property": ["r²SCAN single point with band energies, 6 runs (24 atoms, 30 k-points): from 15 s (bands at 40 k-points) to 66 s (bands at 211 k-points) on 16 vCPUs, summing to 4.4 min.", "BoltzTraP2, band interpolation and Boltzmann transport (24 atoms, 12 bands, 541 irreducible k-points): 19 s on 4 vCPUs (AMD EPYC).", "Together these used 71 vCPU-minutes."]}}